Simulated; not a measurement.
{"series": "Guests on sites of In at the intrinsic stacking fault on (1 1 1) in zinc-blende InP", "what_changes": "the guest", "about": "These values are gathered from the members' own records, and the series may have further members that aren't given here. A pair of members is compared in the methods that have both. The methods disagree on it if two put it in opposite orders, each by more than any stated margin, and it's otherwise too close to tell if one is within that margin. Signs are counted likewise. A percentage is null where the mean size is within the margin. Agreement between methods doesn't show that they're right.", "quantities": [{"quantity": "the segregation energy on the site nearest the fault's middle, in eV", "methods_and_checks": [{"for": ["Be on a site of In, at a charge of −1", "Mg on a site of In, at a charge of −1", "Ca on a site of In, at a charge of −1", "Mn on a site of In, at a charge of −1", "Cd on a site of In, at a charge of −1"], "about": "Each energy is against a site far from the fault, and is negative where the fault binds the guest. The fault is polar: in r²SCAN an electron's potential energy steps by +0.033 eV across it, as the height rises towards the cation face. So a negative guest lies 0.033 eV higher anywhere above the fault, until free carriers screen the step. Its energies are shifted to count from the crystal on the other side, with the repeated cell's own field taken out. Every method takes r²SCAN's step, so they agree more than they otherwise would. r²SCAN relaxed a member in VASP 6.6.1, with plane waves and PAW, and any other functional is a single point on that structure, scaled to its own volume but for HSE06, which had one k-point and adds r²SCAN's change from that to its mesh. No segregation energy has been checked against a measurement. Any checks and tests that are quoted were made in another program, our DFT code, on like cells. On 33 cases in semiconductors, the two programs' segregation energies differed on average by 0.005 eV (2%) in r²SCAN and 0.004 (2%) in HSE06, and at most by 0.04 of 1.5 eV."}, {"for": ["B on a site of In, neutral", "Al on a site of In, neutral", "Sc on a site of In, neutral", "Fe on a site of In, neutral", "Ga on a site of In, neutral", "As on a site of In, neutral", "Y on a site of In, neutral", "Sb on a site of In, neutral", "Tl on a site of In, neutral"], "about": "Each energy is against a site far from the fault, and is negative where the fault binds the guest. r²SCAN relaxed a member in VASP 6.6.1, with plane waves and PAW, and any other functional is a single point on that structure, scaled to its own volume but for HSE06, which had one k-point and adds r²SCAN's change from that to its mesh. No segregation energy has been checked against a measurement. Any checks and tests that are quoted were made in another program, our DFT code, on like cells. On 33 cases in semiconductors, the two programs' segregation energies differed on average by 0.005 eV (2%) in r²SCAN and 0.004 (2%) in HSE06, and at most by 0.04 of 1.5 eV."}, {"for": ["C on a site of In, at a charge of +1", "Si on a site of In, at a charge of +1", "Ti on a site of In, at a charge of +1", "Ge on a site of In, at a charge of +1", "Zr on a site of In, at a charge of +1", "Sn on a site of In, at a charge of +1"], "about": "Each energy is against a site far from the fault, and is negative where the fault binds the guest. The fault is polar: in r²SCAN an electron's potential energy steps by +0.033 eV across it, as the height rises towards the cation face. So a positive guest lies 0.033 eV higher anywhere below the fault, until free carriers screen the step. Its energies are shifted to count from the crystal on the other side, with the repeated cell's own field taken out. Every method takes r²SCAN's step, so they agree more than they otherwise would. r²SCAN relaxed a member in VASP 6.6.1, with plane waves and PAW, and any other functional is a single point on that structure, scaled to its own volume but for HSE06, which had one k-point and adds r²SCAN's change from that to its mesh. No segregation energy has been checked against a measurement. Any checks and tests that are quoted were made in another program, our DFT code, on like cells. On 33 cases in semiconductors, the two programs' segregation energies differed on average by 0.005 eV (2%) in r²SCAN and 0.004 (2%) in HSE06, and at most by 0.04 of 1.5 eV."}], "members": [{"member": "Be on a site of In, at a charge of −1", "r2SCAN": 0.059, "HSE06": 0.051, "PBEsol": 0.053}, {"member": "B on a site of In, neutral", "r2SCAN": 0.04, "HSE06": 0.029, "PBEsol": 0.026}, {"member": "C on a site of In, at a charge of +1", "r2SCAN": 0.032, "HSE06": 0.018, "PBEsol": 0.017}, {"member": "Mg on a site of In, at a charge of −1", "r2SCAN": 0.012, "HSE06": 0.01, "PBEsol": 0.011}, {"member": "Al on a site of In, neutral", "r2SCAN": 0.014, "HSE06": 0.01, "PBEsol": 0.009}, {"member": "Si on a site of In, at a charge of +1", "r2SCAN": 0.033, "HSE06": 0.029, "PBEsol": 0.026}, {"member": "Ca on a site of In, at a charge of −1", "r2SCAN": -0.065, "HSE06": -0.059, "PBEsol": -0.06}, {"member": "Sc on a site of In, neutral", "r2SCAN": -0.054, "HSE06": -0.053, "PBEsol": -0.059}, {"member": "Ti on a site of In, at a charge of +1", "r2SCAN": -0.027, "HSE06": -0.028, "PBEsol": -0.036}, {"member": "Mn on a site of In, at a charge of −1", "r2SCAN": 0.026, "HSE06": 0.015, "PBEsol": 0.031}, {"member": "Fe on a site of In, neutral", "r2SCAN": 0.003, "HSE06": -0.006, "PBEsol": 0.002}, {"member": "Ga on a site of In, neutral", "r2SCAN": 0.021, "HSE06": 0.016, "PBEsol": 0.018}, {"member": "Ge on a site of In, at a charge of +1", "r2SCAN": 0.033, "HSE06": 0.029, "PBEsol": 0.029}, {"member": "As on a site of In, neutral", "r2SCAN": -0.07, "HSE06": -0.066, "PBEsol": -0.074}, {"member": "Y on a site of In, neutral", "r2SCAN": -0.096, "HSE06": -0.091, "PBEsol": -0.097}, {"member": "Zr on a site of In, at a charge of +1", "r2SCAN": -0.069, "HSE06": -0.067, "PBEsol": -0.077}, {"member": "Cd on a site of In, at a charge of −1", "r2SCAN": 0.023, "HSE06": 0.02, "PBEsol": 0.028}, {"member": "Sn on a site of In, at a charge of +1", "r2SCAN": 0.018, "HSE06": 0.017, "PBEsol": 0.017}, {"member": "Sb on a site of In, neutral", "r2SCAN": -0.103, "HSE06": -0.097, "PBEsol": -0.103}, {"member": "Tl on a site of In, neutral", "r2SCAN": 0.008, "HSE06": 0.008, "PBEsol": 0.01}], "agreement": {"margin": 0.01, "all methods": {"on_each_member's_sign": {"agree": 16, "disagree": 0, "too_close_to_tell": 4}, "on_each_pair's_order": {"agree": 139, "disagree": 0, "too_close_to_tell": 51}}, "HSE06 against r2SCAN": {"on_each_member's_sign": {"agree": 16, "disagree": 0, "too_close_to_tell": 4}, "on_each_pair's_order": {"agree": 145, "disagree": 0, "too_close_to_tell": 45}, "mean_difference": -0.00265, "mean_absolute_difference_as_percent_of_the_mean_size": 12.5, "mean_absolute_difference_in_changes_between_members_as_percent_of_their_mean_size": 12.3}, "PBEsol against r2SCAN": {"on_each_member's_sign": {"agree": 17, "disagree": 0, "too_close_to_tell": 3}, "on_each_pair's_order": {"agree": 143, "disagree": 0, "too_close_to_tell": 47}, "mean_difference": -0.00335, "mean_absolute_difference_as_percent_of_the_mean_size": 12.5, "mean_absolute_difference_in_changes_between_members_as_percent_of_their_mean_size": 11.6}}}, {"quantity": "the segregation energy on the next site, 3.0 Å from the fault's middle, in eV", "methods_and_checks": [{"for": ["Be on a site of In, at a charge of −1", "Mg on a site of In, at a charge of −1", "Ca on a site of In, at a charge of −1", "Mn on a site of In, at a charge of −1", "Cd on a site of In, at a charge of −1"], "about": "Each energy is against a site far from the fault, and is negative where the fault binds the guest. The fault is polar: in r²SCAN an electron's potential energy steps by +0.033 eV across it, as the height rises towards the cation face. So a negative guest lies 0.033 eV higher anywhere above the fault, until free carriers screen the step. Its energies are shifted to count from the crystal on the other side, with the repeated cell's own field taken out. Every method takes r²SCAN's step, so they agree more than they otherwise would. r²SCAN relaxed a member in VASP 6.6.1, with plane waves and PAW, and any other functional is a single point on that structure, scaled to its own volume but for HSE06, which had one k-point and adds r²SCAN's change from that to its mesh. No segregation energy has been checked against a measurement. Any checks and tests that are quoted were made in another program, our DFT code, on like cells. On 33 cases in semiconductors, the two programs' segregation energies differed on average by 0.005 eV (2%) in r²SCAN and 0.004 (2%) in HSE06, and at most by 0.04 of 1.5 eV."}, {"for": ["B on a site of In, neutral", "Al on a site of In, neutral", "Sc on a site of In, neutral", "Fe on a site of In, neutral", "Ga on a site of In, neutral", "As on a site of In, neutral", "Y on a site of In, neutral", "Sb on a site of In, neutral", "Tl on a site of In, neutral"], "about": "Each energy is against a site far from the fault, and is negative where the fault binds the guest. r²SCAN relaxed a member in VASP 6.6.1, with plane waves and PAW, and any other functional is a single point on that structure, scaled to its own volume but for HSE06, which had one k-point and adds r²SCAN's change from that to its mesh. No segregation energy has been checked against a measurement. Any checks and tests that are quoted were made in another program, our DFT code, on like cells. On 33 cases in semiconductors, the two programs' segregation energies differed on average by 0.005 eV (2%) in r²SCAN and 0.004 (2%) in HSE06, and at most by 0.04 of 1.5 eV."}, {"for": ["C on a site of In, at a charge of +1", "Si on a site of In, at a charge of +1", "Ti on a site of In, at a charge of +1", "Ge on a site of In, at a charge of +1", "Zr on a site of In, at a charge of +1", "Sn on a site of In, at a charge of +1"], "about": "Each energy is against a site far from the fault, and is negative where the fault binds the guest. The fault is polar: in r²SCAN an electron's potential energy steps by +0.033 eV across it, as the height rises towards the cation face. So a positive guest lies 0.033 eV higher anywhere below the fault, until free carriers screen the step. Its energies are shifted to count from the crystal on the other side, with the repeated cell's own field taken out. Every method takes r²SCAN's step, so they agree more than they otherwise would. r²SCAN relaxed a member in VASP 6.6.1, with plane waves and PAW, and any other functional is a single point on that structure, scaled to its own volume but for HSE06, which had one k-point and adds r²SCAN's change from that to its mesh. No segregation energy has been checked against a measurement. Any checks and tests that are quoted were made in another program, our DFT code, on like cells. On 33 cases in semiconductors, the two programs' segregation energies differed on average by 0.005 eV (2%) in r²SCAN and 0.004 (2%) in HSE06, and at most by 0.04 of 1.5 eV."}], "members": [{"member": "Be on a site of In, at a charge of −1", "r2SCAN": 0.042, "HSE06": 0.035, "PBEsol": 0.041}, {"member": "B on a site of In, neutral", "r2SCAN": 0.068, "HSE06": 0.057, "PBEsol": 0.059}, {"member": "C on a site of In, at a charge of +1", "r2SCAN": 0.1, "HSE06": 0.088, "PBEsol": 0.09}, {"member": "Mg on a site of In, at a charge of −1", "r2SCAN": -0.002, "HSE06": -0.005, "PBEsol": -0.002}, {"member": "Al on a site of In, neutral", "r2SCAN": 0.016, "HSE06": 0.014, "PBEsol": 0.014}, {"member": "Si on a site of In, at a charge of +1", "r2SCAN": 0.062, "HSE06": 0.06, "PBEsol": 0.056}, {"member": "Ca on a site of In, at a charge of −1", "r2SCAN": -0.036, "HSE06": -0.036, "PBEsol": -0.038}, {"member": "Sc on a site of In, neutral", "r2SCAN": -0.037, "HSE06": -0.035, "PBEsol": -0.043}, {"member": "Ti on a site of In, at a charge of +1", "r2SCAN": -0.011, "HSE06": -0.01, "PBEsol": -0.02}, {"member": "Mn on a site of In, at a charge of −1", "r2SCAN": 0.004, "HSE06": -0.003, "PBEsol": 0.008}, {"member": "Fe on a site of In, neutral", "r2SCAN": -0.003, "HSE06": -0.008, "PBEsol": -0.006}, {"member": "Ga on a site of In, neutral", "r2SCAN": 0.021, "HSE06": 0.016, "PBEsol": 0.019}, {"member": "Ge on a site of In, at a charge of +1", "r2SCAN": 0.054, "HSE06": 0.054, "PBEsol": 0.05}, {"member": "As on a site of In, neutral", "r2SCAN": -0.014, "HSE06": -0.015, "PBEsol": -0.014}, {"member": "Y on a site of In, neutral", "r2SCAN": -0.051, "HSE06": -0.048, "PBEsol": -0.056}, {"member": "Zr on a site of In, at a charge of +1", "r2SCAN": -0.032, "HSE06": -0.029, "PBEsol": -0.041}, {"member": "Cd on a site of In, at a charge of −1", "r2SCAN": 0.003, "HSE06": -0.001, "PBEsol": 0.007}, {"member": "Sn on a site of In, at a charge of +1", "r2SCAN": 0.035, "HSE06": 0.037, "PBEsol": 0.034}, {"member": "Sb on a site of In, neutral", "r2SCAN": -0.026, "HSE06": -0.027, "PBEsol": -0.025}, {"member": "Tl on a site of In, neutral", "r2SCAN": 0.0, "HSE06": 0.0, "PBEsol": 0.001}], "agreement": {"margin": 0.01, "all methods": {"on_each_member's_sign": {"agree": 14, "disagree": 0, "too_close_to_tell": 6}, "on_each_pair's_order": {"agree": 157, "disagree": 0, "too_close_to_tell": 33}}, "HSE06 against r2SCAN": {"on_each_member's_sign": {"agree": 14, "disagree": 0, "too_close_to_tell": 6}, "on_each_pair's_order": {"agree": 161, "disagree": 0, "too_close_to_tell": 29}, "mean_difference": -0.00245, "mean_absolute_difference_as_percent_of_the_mean_size": 11.5, "mean_absolute_difference_in_changes_between_members_as_percent_of_their_mean_size": 10.6}, "PBEsol against r2SCAN": {"on_each_member's_sign": {"agree": 15, "disagree": 0, "too_close_to_tell": 5}, "on_each_pair's_order": {"agree": 162, "disagree": 0, "too_close_to_tell": 28}, "mean_difference": -0.00295, "mean_absolute_difference_as_percent_of_the_mean_size": 12.8, "mean_absolute_difference_in_changes_between_members_as_percent_of_their_mean_size": 10.6}}}]}